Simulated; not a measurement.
{"material": "Fm-3m LaTe(100) on P6₃/mmc InGaO₃(10-12)", "family": "metals on semiconductors and insulators", "design": {"substrate": "InGaO3", "film": "LaTe", "fit": 1}, "method": "One abrupt interface between two stoichiometric slabs in vacuum, at 0 K, with the film strained to the substrate. Indices are on the axes of each space group's standard setting. Each crystal was relaxed beforehand in r²SCAN+rVV10 in VASP. The learned potential PET-MAD ranked its faces and endings, and with D3 chose the arrangement, and but for magnetic metals and some other magnets set the film's thinning and inner displacements and each slab's far face, which DFT holds as they are. r²SCAN+rVV10 in our DFT code (PAW, 480 eV, dipole correction) relaxed up to 6 Å on each side of the interface, and the same atoms of each slab alone, for up to three pairs of endings. The values are those of the pair with the highest work of separation less the cost of its two cuts, which is the potential's less what the bare slabs gain in DFT. Band edges are those of the unstrained bulk crystals in HSE06, plus any spin–orbit shift from r²SCAN in VASP, lined up by the atoms' potentials in each slab's middle, and followed to the interface along any field there.", "check_against_measurements": {"summary": "The barriers were compared with published measurements on 249 pairs, whatever face was measured and with a pair's two barriers related by its measured gap, and were 0.45 eV off for electrons and 0.53 for holes (root mean square), with the largest misses on wide gaps. Their differences between two substrates under one metal beat predicting none, though for electrons only narrowly without the gaps of over 5 eV, but those between two metals on one substrate didn't: they were 0.44 eV off against 0.38, though 70% of those measured at 0.2 eV or more had the right sign. The works were compared with those of 62 pairs, mostly from liquid drops on ceramics or glass and then raised by 28% (the median by which the solid metals' calculated surface energies exceed their liquids' measured surface tensions), and were 0.76 J/m² too high on average, most of all on nitrides, SiC and diamond, and their differences were worse than predicting none (1.04 against 0.54 J/m²). The dipole is unchecked. Where two metals' barriers were calculated to differ by 0.65 eV or more, the measured difference was typically a third of that, so a ranking of metals is the calculation's, and may not hold in real contacts. The 25 electron barriers that were calculated at 0.6 eV or less, with 1.5 eV or more for holes, were 0.5 eV too low on average. About a fifth of the library was added after this comparison: most of its magnets, ordered alloys and semimetals, every crystal of over 24 atoms, and those with Pr, Nd or a noble gas. Eleven electron barriers with those metals, seven of them Cr's, were then 0.77 eV off, or 0.43 without Cr on BN, which was 2.2 eV too low. Three more were stopped unfinished.", "properties": {"electron barrier": {"bar": "missed, with an error in a change of substrate of 0.63 eV, against a bar of 0.40 and 1.31 for predicting no change", "least_change_taken_as_resolved": "0.65 eV"}, "hole barrier": {"bar": "missed, with an error in a change of substrate of 0.80 eV, against a bar of 0.40 and 1.71 for predicting no change", "least_change_taken_as_resolved": "0.8 eV"}}, "failed": {"a barrier's change between two metals on one substrate": "an error of 0.44 eV, against a bar of 0.40 and 0.38 for predicting no change", "work of separation": "an error in a change of 1.04 J/m², against a bar of 0.45 and 0.54 for predicting no change"}}, "known_limit": "Against measurements of liquid metals on crystals with a gap, this method's works of separation did worse than predicting no change. They are those of ideal, clean faces, and can be many times the measured ones, above all on diamond, SiC and nitrides.", "warnings": ["Nothing tests how far the two crystals would react in time, or whether this interface could be grown. Other faces, endings or oxygen contents can give very different values."], "caution": "Some of these results are doubtful; see the notes after them.", "substrate": {"formula": "InGaO3", "space_group": "P6_3/mmc", "lattice_lengths_A": [3.322, 3.322, 12.027], "face": "(10-12)", "cells_in_the_ending": 1, "outer_planes_before_relaxing": "O₂, GaO at 0.9 Å, In₂ at 1.3 Å, GaO at 1.7 Å (the cut goes through a plane of O₄, and leaves it partly filled, with O₂)", "on_the_relaxed_bare_face": "each element's outermost atom lies at a depth of 0.0 Å for O, 0.9 Å for Ga and 1.0 Å for In", "hse06_gap_eV": 3.3, "r2scan_rvv10_gap_without_spin_orbit_coupling_eV": 2.19, "spin_orbit_coupling_included": true, "bare_ionisation_energy_eV": 9.22, "bare_electron_affinity_eV": 5.92}, "film": {"formula": "LaTe", "space_group": "Fm-3m", "lattice_lengths_A": [6.466, 6.466, 6.466], "face": "(100)", "cells_in_the_ending": 1, "outer_planes_before_relaxing": "LaTe, LaTe at 3.2 Å", "on_the_relaxed_bare_face": "each element's outermost atom lies at a depth of 0.0 Å for Te and 0.4 Å for La", "note": "The lattice lengths are the unstrained crystal's, and the bare levels the strained film's.", "bare_work_function_eV": 2.7}, "fit": "4 cells of LaTe(100) on 2 of InGaO₃(10-12), with [001] along [1-210], in 88.6 Å² and 172 atoms; the film is strained by +3.1% and +2.7% in the plane and −0.6% along its normal", "values": {"electron_barrier_eV": -0.58, "hole_barrier_eV": 3.87, "work_of_separation_J_per_m2": 2.39, "shortest_distance_across_A": 2.22, "interface_dipole_eV": -2.64}, "standard_errors": {"electron_barrier_eV": 0.58, "hole_barrier_eV": 0.58, "interface_dipole_eV": 0.58}, "definitions": {"electron_barrier_eV": "The substrate's conduction edge less the Fermi level.", "hole_barrier_eV": "The Fermi level less the substrate's valence edge.", "work_of_separation_J_per_m2": "The energy to part the interface into two relaxed slabs, with the film still strained.", "shortest_distance_across_A": "The shortest distance between an atom of the substrate and one of the film.", "interface_dipole_eV": "How far joining raises the film's levels against the substrate's, from where a common vacuum level puts them.", "standard_errors": "Rough allowances for tied endings, a field in a slab, charge in r²SCAN's bands or a semimetal's gap on the k-mesh. They aren't statistical, and leave out the method's own error."}, "search": ["the learned potential PET-MAD, with D3's dispersion, relaxed 32 placings, and has a work of separation of 2.56 J/m² for this one", "InGaO₃ ends, before relaxing and in one cell of its face, in O₂, GaO at 0.9 Å, In₂ at 1.3 Å, GaO at 1.7 Å (the cut goes through a plane of O₄, and leaves it partly filled, with O₂)", "LaTe ends, before relaxing and in one cell of its face, in LaTe, LaTe at 3.2 Å"], "other_endings": [], "bonding": "shortest distance across 2.22 Å (La–O, the film's atom first); contacts within 1.17 times their covalent radii and 0.7 Å of both atoms' shortest: La–O 9.0 per nm² at 2.22–2.47 Å", "structure": {"cell_A": [[6.643, 0.0, 0.0], [0.0, 13.332, 0.0], [0.0, 0.0, 44.8]], "symbols": "O O Ga O In In O Ga O O O O Ga O In In O Ga O O O O Ga O In In O Ga O O O O Ga O In In O Ga O O O O Ga O In In O Ga O O O O Ga O In In O Ga O O O O Ga O In In O Ga O O O O Ga O In In O Ga O O O O Ga O In In O Ga O O O O Ga O In In O Ga O O O O Ga O In In O Ga O O O O Ga O In In O Ga O O O O Ga O In In O Ga O O O O Ga O In In O Ga O O La Te La Te La Te La Te La Te La Te La Te La Te La Te La Te La Te La Te La Te La Te La Te La Te", "substrate_atoms": 140, "positions_from_the_learned_potential_A": [[1.64, 6.36, 7.2], [1.66, 2.35, 7.49], [0.0, 2.12, 8.15], [6.64, 10.96, 7.98], [6.63, 5.93, 8.25], [1.66, 12.19, 8.63], [6.64, 0.28, 8.8], [0.0, 9.48, 9.1], [6.64, 7.76, 9.67], [0.0, 3.12, 9.79], [1.66, 10.02, 9.85], [1.67, 5.36, 9.77], [1.66, 3.62, 10.59], [1.66, 12.45, 10.78], [1.66, 7.05, 11.04], [0.0, 0.51, 11.07], [1.66, 1.82, 11.48], [1.66, 10.68, 11.63], [1.66, 8.87, 12.33], [1.66, 4.42, 12.37], [0.0, 11.05, 12.43], [3.32, 6.61, 12.36], [3.32, 4.83, 13.24], [0.0, 0.34, 13.26], [0.0, 8.37, 13.67], [1.66, 1.7, 13.67], [3.32, 3.06, 14.08], [0.0, 11.91, 14.1], [0.0, 10.14, 14.94], [0.0, 5.65, 14.97], [1.66, 12.32, 14.97], [1.66, 7.83, 14.99], [1.66, 6.07, 15.83], [1.66, 1.58, 15.85], [1.66, 9.61, 16.26], [0.0, 2.94, 16.26], [1.66, 4.3, 16.67], [1.66, 13.15, 16.7], [1.66, 11.38, 17.54], [1.66, 6.9, 17.56], [0.0, 0.23, 17.56], [3.32, 9.07, 17.58], [3.32, 7.31, 18.43], [0.0, 2.82, 18.45], [0.0, 10.85, 18.86], [1.66, 4.18, 18.86], [3.32, 5.55, 19.27], [0.0, 1.06, 19.29], [0.0, 12.62, 20.14], [0.01, 8.13, 20.18], [1.66, 1.48, 20.17], [1.66, 10.33, 20.27], [1.66, 8.55, 21.04], [1.66, 4.09, 21.14], [1.66, 12.15, 21.41], [0.0, 5.54, 21.41], [1.66, 6.83, 21.93], [1.66, 2.33, 21.86], [1.66, 0.56, 22.64], [1.66, 9.31, 22.89], [0.02, 2.52, 22.94], [3.33, 11.67, 22.83], [3.32, 9.98, 23.56], [6.56, 5.36, 23.59], [6.64, 0.22, 23.95], [1.66, 6.8, 24.25], [3.34, 10.04, 25.38], [6.61, 3.73, 24.36], [1.66, 3.8, 25.25], [1.66, 12.96, 25.17], [4.96, 6.36, 7.2], [4.99, 2.35, 7.49], [3.32, 2.12, 8.15], [3.32, 10.96, 7.98], [3.31, 5.93, 8.25], [4.98, 12.19, 8.63], [3.32, 0.28, 8.8], [3.32, 9.48, 9.1], [3.32, 7.76, 9.67], [3.32, 3.12, 9.79], [4.98, 10.02, 9.85], [4.99, 5.36, 9.77], [4.98, 3.62, 10.59], [4.98, 12.45, 10.78], [4.98, 7.05, 11.04], [3.32, 0.51, 11.07], [4.98, 1.82, 11.48], [4.98, 10.68, 11.63], [4.98, 8.87, 12.33], [4.98, 4.42, 12.37], [3.32, 11.05, 12.43], [6.64, 6.61, 12.36], [6.64, 4.83, 13.24], [3.32, 0.34, 13.26], [3.32, 8.37, 13.67], [4.98, 1.7, 13.67], [6.64, 3.06, 14.08], [3.32, 11.91, 14.1], [3.32, 10.14, 14.94], [3.32, 5.65, 14.97], [4.98, 12.32, 14.97], [4.98, 7.83, 14.99], [4.98, 6.07, 15.83], [4.98, 1.58, 15.85], [4.98, 9.61, 16.26], [3.32, 2.94, 16.26], [4.98, 4.3, 16.67], [4.98, 13.15, 16.7], [4.98, 11.38, 17.54], [4.98, 6.9, 17.56], [3.32, 0.23, 17.56], [6.64, 9.07, 17.58], [6.64, 7.31, 18.43], [3.32, 2.82, 18.45], [3.32, 10.85, 18.86], [4.98, 4.18, 18.86], [6.64, 5.55, 19.27], [3.32, 1.06, 19.29], [3.32, 12.62, 20.14], [3.31, 8.13, 20.18], [4.98, 1.48, 20.16], [4.98, 10.33, 20.23], [4.98, 8.56, 21.01], [4.98, 4.07, 21.14], [4.98, 12.13, 21.39], [3.32, 5.54, 21.42], [4.98, 6.84, 21.87], [4.98, 2.32, 21.87], [4.98, 0.53, 22.61], [4.98, 9.35, 22.83], [3.3, 2.52, 22.93], [6.63, 11.67, 22.82], [6.64, 9.98, 23.56], [3.41, 5.36, 23.59], [3.33, 0.22, 23.95], [4.98, 6.83, 24.12], [6.61, 10.04, 25.38], [3.35, 3.73, 24.36], [4.98, 3.28, 25.19], [4.98, 0.45, 25.3], [1.63, 8.41, 37.22], [4.96, 8.41, 37.6], [4.96, 8.42, 34.3], [1.64, 8.42, 34.17], [1.64, 8.43, 31.04], [4.97, 8.43, 30.98], [4.97, 8.94, 26.64], [1.65, 8.23, 27.96], [1.63, 1.75, 37.22], [4.96, 1.75, 37.6], [4.96, 1.75, 34.3], [1.64, 1.75, 34.17], [1.64, 1.72, 31.03], [4.96, 1.78, 30.9], [4.98, 1.76, 27.12], [1.65, 1.76, 27.89], [4.95, 11.74, 37.22], [1.64, 11.75, 37.6], [1.64, 11.75, 34.3], [4.96, 11.75, 34.17], [4.96, 11.74, 31.04], [1.64, 11.73, 30.96], [1.65, 11.24, 26.59], [4.97, 11.89, 27.97], [4.95, 5.08, 37.22], [1.64, 5.08, 37.6], [1.64, 5.09, 34.3], [4.96, 5.09, 34.17], [4.96, 5.11, 31.01], [1.65, 5.06, 30.89], [1.65, 5.05, 27.35], [4.98, 5.24, 27.82]], "relaxed_positions_A": [[1.64, 6.36, 7.2], [1.66, 2.35, 7.49], [0.0, 2.12, 8.15], [6.64, 10.96, 7.98], [6.63, 5.93, 8.25], [1.66, 12.19, 8.63], [6.64, 0.28, 8.8], [0.0, 9.48, 9.1], [6.64, 7.76, 9.67], [0.0, 3.12, 9.79], [1.66, 10.02, 9.85], [1.67, 5.36, 9.77], [1.66, 3.62, 10.59], [1.66, 12.45, 10.78], [1.66, 7.05, 11.04], [0.0, 0.51, 11.07], [1.66, 1.82, 11.48], [1.66, 10.68, 11.63], [1.66, 8.87, 12.33], [1.66, 4.42, 12.37], [0.0, 11.05, 12.43], [3.32, 6.61, 12.36], [3.32, 4.83, 13.24], [0.0, 0.34, 13.26], [0.0, 8.37, 13.67], [1.66, 1.7, 13.67], [3.32, 3.06, 14.08], [0.0, 11.91, 14.1], [0.0, 10.14, 14.94], [0.0, 5.65, 14.97], [1.66, 12.32, 14.97], [1.66, 7.83, 14.99], [1.66, 6.07, 15.83], [1.66, 1.58, 15.85], [1.66, 9.61, 16.26], [0.0, 2.94, 16.26], [1.66, 4.3, 16.67], [1.66, 13.15, 16.7], [1.66, 11.38, 17.54], [1.66, 6.9, 17.56], [0.0, 0.23, 17.56], [3.32, 9.07, 17.58], [3.32, 7.31, 18.43], [0.0, 2.82, 18.45], [0.0, 10.85, 18.86], [1.66, 4.18, 18.86], [3.32, 5.55, 19.27], [0.0, 1.06, 19.29], [0.0, 12.62, 20.12], [0.01, 8.13, 20.17], [1.66, 1.48, 20.15], [1.66, 10.32, 20.25], [1.66, 8.54, 21.04], [1.66, 4.08, 21.11], [1.66, 12.14, 21.42], [-0.0, 5.52, 21.43], [1.66, 6.82, 21.92], [1.66, 2.32, 21.87], [1.66, 0.55, 22.64], [1.66, 9.3, 22.88], [0.02, 2.55, 22.91], [3.34, 11.65, 22.82], [3.32, 9.97, 23.58], [6.55, 5.36, 23.59], [6.64, 0.2, 23.97], [1.66, 6.78, 24.23], [3.34, 10.02, 25.39], [6.62, 3.72, 24.38], [1.66, 3.83, 25.28], [1.66, 12.87, 25.14], [4.96, 6.36, 7.2], [4.99, 2.35, 7.49], [3.32, 2.12, 8.15], [3.32, 10.96, 7.98], [3.31, 5.93, 8.25], [4.98, 12.19, 8.63], [3.32, 0.28, 8.8], [3.32, 9.48, 9.1], [3.32, 7.76, 9.67], [3.32, 3.12, 9.79], [4.98, 10.02, 9.85], [4.99, 5.36, 9.77], [4.98, 3.62, 10.59], [4.98, 12.45, 10.78], [4.98, 7.05, 11.04], [3.32, 0.51, 11.07], [4.98, 1.82, 11.48], [4.98, 10.68, 11.63], [4.98, 8.87, 12.33], [4.98, 4.42, 12.37], [3.32, 11.05, 12.43], [6.64, 6.61, 12.36], [6.64, 4.83, 13.24], [3.32, 0.34, 13.26], [3.32, 8.37, 13.67], [4.98, 1.7, 13.67], [6.64, 3.06, 14.08], [3.32, 11.91, 14.1], [3.32, 10.14, 14.94], [3.32, 5.65, 14.97], [4.98, 12.32, 14.97], [4.98, 7.83, 14.99], [4.98, 6.07, 15.83], [4.98, 1.58, 15.85], [4.98, 9.61, 16.26], [3.32, 2.94, 16.26], [4.98, 4.3, 16.67], [4.98, 13.15, 16.7], [4.98, 11.38, 17.54], [4.98, 6.9, 17.56], [3.32, 0.23, 17.56], [6.64, 9.07, 17.58], [6.64, 7.31, 18.43], [3.32, 2.82, 18.45], [3.32, 10.85, 18.86], [4.98, 4.18, 18.86], [6.64, 5.55, 19.27], [3.32, 1.06, 19.29], [3.32, 12.62, 20.12], [3.31, 8.13, 20.17], [4.98, 1.49, 20.14], [4.98, 10.32, 20.22], [4.98, 8.55, 21.01], [4.98, 4.06, 21.11], [4.98, 12.12, 21.4], [3.32, 5.52, 21.43], [4.98, 6.83, 21.86], [4.98, 2.31, 21.88], [4.98, 0.53, 22.61], [4.98, 9.33, 22.83], [3.3, 2.55, 22.91], [6.63, 11.65, 22.82], [6.64, 9.97, 23.58], [3.41, 5.36, 23.59], [3.32, 0.2, 23.97], [4.98, 6.82, 24.12], [6.62, 10.02, 25.39], [3.34, 3.72, 24.38], [4.98, 3.26, 25.19], [4.98, 0.45, 25.3], [1.64, 8.42, 37.2], [4.97, 8.42, 37.57], [4.97, 8.42, 34.27], [1.65, 8.42, 34.15], [1.65, 8.43, 31.02], [4.97, 8.43, 30.93], [4.98, 8.91, 26.66], [1.65, 8.2, 27.92], [1.64, 1.75, 37.2], [4.97, 1.75, 37.57], [4.97, 1.76, 34.27], [1.65, 1.76, 34.15], [1.65, 1.73, 31.0], [4.97, 1.78, 30.86], [4.98, 1.74, 27.13], [1.65, 1.72, 27.82], [4.96, 11.75, 37.2], [1.65, 11.75, 37.57], [1.65, 11.76, 34.27], [4.97, 11.76, 34.15], [4.97, 11.75, 31.03], [1.65, 11.74, 30.92], [1.66, 11.24, 26.64], [4.97, 11.85, 27.95], [4.96, 5.08, 37.2], [1.65, 5.08, 37.57], [1.65, 5.09, 34.27], [4.97, 5.09, 34.15], [4.97, 5.12, 30.96], [1.65, 5.07, 30.87], [1.65, 5.01, 27.43], [4.97, 5.29, 27.73]], "largest_force_eV_per_A": 0.026}, "notes_on_the_results": {"warnings": ["Alone, the slab of InGaO₃ has states deep in its gap, as a face that isn't fully reconstructed does. Its bare levels, the dipole and the work may therefore be far from a real surface's, and so may the line-up where the crystals hardly bond.", "The Fermi level has reached r²SCAN's own conduction band, whose carriers hold it back, so the barriers are less sure. The edges are read just behind the relaxed atoms.", "A negative barrier's size isn't reliable, since the edges were corrected after the charge had settled, and the k-mesh misses the band's extremum. It means that there is little or no barrier, and that the other is about the gap.", "The joined cell has rearranged, moving an atom of O in InGaO₃ by 2.2 Å and an atom of La in LaTe by 1.3 Å, and another search could end elsewhere.", "The crystals have begun to react or mix, and the values include that. These atoms have lost at least half of their shortest bonds to their own crystal, and are bonded to the other: 2 O of InGaO₃ (from In to La)."]}, "run_times": ["structure search with the learned potential PET-MAD and D3 (172 atoms): 488 s on 16 vCPUs (AMD EPYC).", "r²SCAN+rVV10 potentials and edges of a bulk crystal in our DFT code (10 atoms): 6 s on 16 vCPUs (AMD EPYC).", "HSE06 band edges of a bulk crystal in our DFT code (10 atoms): 8 s on 16 vCPUs (AMD EPYC).", "r²SCAN+rVV10 relaxation of a slab in our DFT code, 3 runs (32 to 172 atoms): 54 to 573 s each on 16 vCPUs (Intel Xeon).", "r²SCAN+rVV10 single point of a slab in our DFT code (172 atoms): 342 s on 60 vCPUs (AMD EPYC).", "r²SCAN+rVV10 single point of a slab in our DFT code, 2 runs (32 to 140 atoms): 93 to 262 s each on 16 vCPUs (Intel Xeon)."]}